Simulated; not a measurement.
{"series": "Ti clusters on bare WC(0001), ending in W", "what_changes": "the number of atoms", "about": "These values are gathered from the members' own records, and the series may have further members that aren't given here. A pair of members is compared in the methods that have both. The methods disagree on it if two put it in opposite orders, each by more than any stated margin, and it's otherwise too close to tell if one is within that margin. Signs are counted likewise. A percentage is null where the mean size is within the margin. Agreement between methods doesn't show that they're right.", "quantities": [{"quantity": "binding of the last atom, against a lone adatom, in eV", "methods_and_checks": ["Slab DFT in our DFT code, on the lowest flat and heaped clusters that a search with learned potentials and DFT found. Each semilocal method relaxed those, and any hybrid's or VASP's values are single points. A positive binding is a gain. One that breaks or much stretches a bond of the slab counts as reacted, and is used only where no other was found, or where most clusters react. A cluster is heaped if an atom sits on top of others, or stands over 1.2 Å above one and clearly further from the slab, so an upright one counts. Any other is called flat, and can be tilted, puckered or even three-dimensional. Either may be a saddle. This method missed our own marks against measurements. In r²SCAN+rVV10, dimers' binding on metals had a median error of 47% (0.09 eV; always guessing the measured median gives 34%), too strong in 6 of 14, with the right sign in 10 of 11 changes over 0.1 eV. Lone atoms' binding, nearly all on metals, had a median error of 26% (0.53 eV; always guessing the measured median gives 15%), too strong in 21 of 26, with the right sign in 48 of 62 changes over 0.1 eV. Whether the flat cluster of six is the lower gave the observed wetting in 50 of 59 pairs, and wrongly said 'wets' in 9 and 'does not wet' in 0, while guessing that metals alone are wetted gets 50. No nitride, silica or passivated face was among these. The search can miss a form's lowest cluster, and the slab, its mesh or a sheet's cell can be too small. A search of twice the effort from another seed, on 25 random pairs whose surface mostly stays intact, ended over 0.1 eV lower for 8 of 129 structures and as much higher for 1 (by at most 1.2 eV, or 11% of that one's binding against free atoms). It found 6 forms that the first hadn't, and missed 3. With a denser mesh (and a metal one layer thicker) or a wider sheet, the binding per atom of 12 clusters of four against free atoms moved by at most 0.09 eV (2%). Heaped less flat moved by at most 0.11 eV (10% of its mean size), but for one case whose new search missed the lowest heap, by 2.0 eV."], "members": [{"member": "2 atoms", "r²SCAN+rVV10": -0.01, "RPBE": 0.17, "PBEsol": 0.2}, {"member": "3 atoms", "r²SCAN+rVV10": 0.2, "RPBE": 0.77, "PBEsol": 1.0}, {"member": "4 atoms", "note": "Its own record lists doubts.", "r²SCAN+rVV10": 0.06, "RPBE": 0.4, "PBEsol": 0.69}], "agreement": {"margin": 0.05, "all methods": {"on_each_member's_sign": {"agree": 2, "disagree": 0, "too_close_to_tell": 1}, "on_each_pair's_order": {"agree": 3, "disagree": 0}}, "RPBE against r²SCAN+rVV10": {"on_each_member's_sign": {"agree": 2, "disagree": 0, "too_close_to_tell": 1}, "on_each_pair's_order": {"agree": 3, "disagree": 0}, "mean_difference": 0.363, "mean_absolute_difference_as_percent_of_the_mean_size": 403.7, "mean_absolute_difference_in_changes_between_members_as_percent_of_their_mean_size": 185.7}, "PBEsol against r²SCAN+rVV10": {"on_each_member's_sign": {"agree": 2, "disagree": 0, "too_close_to_tell": 1}, "on_each_pair's_order": {"agree": 3, "disagree": 0}, "mean_difference": 0.547, "mean_absolute_difference_as_percent_of_the_mean_size": 607.4, "mean_absolute_difference_in_changes_between_members_as_percent_of_their_mean_size": 281.0}}}, {"quantity": "energy per atom over the bulk metal, in eV", "methods_and_checks": ["Slab DFT in our DFT code, on the lowest flat and heaped clusters that a search with learned potentials and DFT found. Each semilocal method relaxed those, and any hybrid's or VASP's values are single points. A positive binding is a gain. One that breaks or much stretches a bond of the slab counts as reacted, and is used only where no other was found, or where most clusters react. A cluster is heaped if an atom sits on top of others, or stands over 1.2 Å above one and clearly further from the slab, so an upright one counts. Any other is called flat, and can be tilted, puckered or even three-dimensional. Either may be a saddle. This method missed our own marks against measurements. In r²SCAN+rVV10, dimers' binding on metals had a median error of 47% (0.09 eV; always guessing the measured median gives 34%), too strong in 6 of 14, with the right sign in 10 of 11 changes over 0.1 eV. Lone atoms' binding, nearly all on metals, had a median error of 26% (0.53 eV; always guessing the measured median gives 15%), too strong in 21 of 26, with the right sign in 48 of 62 changes over 0.1 eV. Whether the flat cluster of six is the lower gave the observed wetting in 50 of 59 pairs, and wrongly said 'wets' in 9 and 'does not wet' in 0, while guessing that metals alone are wetted gets 50. No nitride, silica or passivated face was among these. The search can miss a form's lowest cluster, and the slab, its mesh or a sheet's cell can be too small. A search of twice the effort from another seed, on 25 random pairs whose surface mostly stays intact, ended over 0.1 eV lower for 8 of 129 structures and as much higher for 1 (by at most 1.2 eV, or 11% of that one's binding against free atoms). It found 6 forms that the first hadn't, and missed 3. With a denser mesh (and a metal one layer thicker) or a wider sheet, the binding per atom of 12 clusters of four against free atoms moved by at most 0.09 eV (2%). Heaped less flat moved by at most 0.11 eV (10% of its mean size), but for one case whose new search missed the lowest heap, by 2.0 eV."], "members": [{"member": "2 atoms", "r²SCAN+rVV10": 0.19, "RPBE": 0.45, "PBEsol": 0.55}, {"member": "3 atoms", "r²SCAN+rVV10": 0.12, "RPBE": 0.22, "PBEsol": 0.25}, {"member": "4 atoms", "note": "Its own record lists doubts.", "r²SCAN+rVV10": 0.12, "RPBE": 0.2, "PBEsol": 0.18}], "agreement": {"margin": 0.04, "all methods": {"on_each_member's_sign": {"agree": 3, "disagree": 0}, "on_each_pair's_order": {"agree": 2, "disagree": 0, "too_close_to_tell": 1}}, "RPBE against r²SCAN+rVV10": {"on_each_member's_sign": {"agree": 3, "disagree": 0}, "on_each_pair's_order": {"agree": 2, "disagree": 0, "too_close_to_tell": 1}, "mean_difference": 0.147, "mean_absolute_difference_as_percent_of_the_mean_size": 102.3, "mean_absolute_difference_in_changes_between_members_as_percent_of_their_mean_size": 257.1}, "PBEsol against r²SCAN+rVV10": {"on_each_member's_sign": {"agree": 3, "disagree": 0}, "on_each_pair's_order": {"agree": 2, "disagree": 0, "too_close_to_tell": 1}, "mean_difference": 0.183, "mean_absolute_difference_as_percent_of_the_mean_size": 127.9, "mean_absolute_difference_in_changes_between_members_as_percent_of_their_mean_size": 428.6}}}]}